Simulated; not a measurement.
{"subject": "Diffusion of B along the coincidence interface of Mo(110) with Ti-terminated TiN(111)", "series": ["Solutes and the host's own atoms diffusing along the coincidence interface of Mo(110) with Ti-terminated TiN(111), in which the moving element changes", "Diffusion of B along interfaces of Mo (bcc), in which the liner or cap changes"], "method": "Plane-wave PAW r²SCAN, at a cutoff of 510 eV, with no spin–orbit coupling, zero-point energy, tunnelling or entropy. The periodic cell has 175 sites and one defect, 7.7 Å from its images. Its size is fixed, as are the atoms at its second interface, 13.5 Å away through the Mo and 9.6 Å on the other side. The perfect crystal's cell has 128 sites, and meshes that are about as dense. A learned potential proposed the defect's forms and the hops between them, some of several atoms at once, from 4.5 Å into the Mo, where heights are negative, to 1.0 Å beyond the interface. The guest wasn't tried on the sites of the TiN or inside that, where it may lie lower. An optimiser of ours then relaxed on r²SCAN's forces the forms that might be lowest, and the forms and saddles of the lowest routes, aiming at 0.03 eV/Å, on 4 k-points and with a Gaussian smearing of 0.25 eV. Those runs had no spin. Hops in which atoms pass from site to site in a ring round the cell were left out. Each relaxed hop was traced from end to end, in steps that move no atom by more than about 1 Å, so a short one may have no points but its ends and its top. No frequencies were calculated. Each energy is a single point on 24 k-points, with a search for lower electronic states, extrapolated from a smearing of 0.15 eV. There the program solves a few k-points and interpolates to the rest, and the search's trials take a coarser mesh. The other methods are such single points on r²SCAN's deciding structures, on 24 k-points, scaled to their own volume of Mo: PBEsol (480 eV, lengths × 0.9932) and RPBE (480 eV, lengths × 1.008). Lengths, charges and moments are r²SCAN's. A route is a chain of hops that carries B on without end, at least partly along the named direction, and its migration barrier is its highest point over that defect's lowest form. Each activation energy counts from the lowest state in its own cell, so where the interface binds the mover it can have a higher one than the crystal and still carry more. An activation energy adds the cost of forming that defect from the lowest state of B in the same cell, with the host's atoms taken from or given to the perfect crystal. B was made to travel only as an interstitial.", "known_errors": "In random cases without a gap, a second search, twice as hard and on another potential, changed the easiest direction's value by 0.03 eV on average (2% of the mean value), and by over 0.1 eV in 4 of 32, and the other direction's by 0.02 eV on average (1% of the mean value), and by over 0.1 eV in 3 of 32. In tests, mostly of metals' grain boundaries, a new search in a cell of about twice the area changed the easiest direction's value by 0.15 eV on average (8% of the mean value), and by over 0.1 eV in 7 of 12, and the other direction's by 0.13 eV on average (6% of the mean value), and by over 0.1 eV in 3 of 11. One ordered boundary or interface at 0 K isn't a real one, which is more disordered and has many routes.", "lab_check": "This sort missed its lab check, of activation energies along wires' interfaces. Differences between liners or caps were off by 0.39 eV, or 128% of their measured size. Real liners and caps are often amorphous, and ours are crystals.", "clean_interface": {"method": "r²SCAN", "surface_cells_of_wire_and_partner": [14, 13], "angle_between_their_shortest_lattice_vectors_deg": 0.8, "wire_strain_percent": 0, "partner_principal_strains_percent": [0.2, -2.7], "wire_thickness_A": 13.5, "partner_thickness_A": 9.7, "wire_atoms_in_a_full_layer": 14, "wire_atoms_added_at_the_interface": 0, "wires_outer_layers": [{"atoms": 14, "spacing_from_the_partners_first_layer_A": 2.35}], "pairs_across_the_interface": {"Mo-N": {"shortest_A": 3.59}, "Mo-Ti": {"shortest_A": 2.71, "within_3.77_A": {"pairs_per_nm2": 51.9, "mean_A": 3.07}}}, "work_of_separation_J_m2": 5.09, "work_of_parting_one_layer_within_the_wire_J_m2": 6.05, "found_by": "learned potentials' searches over translations and the number of the wire's atoms, with the lowest forms relaxed in r²SCAN. The orientation and termination were chosen, and the interface was kept sharp."}, "in_the_perfect_crystal": [{"defect": "B on a site", "searched": {"PET-MAD": {"starts": 5, "forms": 1}, "r²SCAN": {"forms": 1}}, "forms": [{"form": "A", "B": {"neighbours_A": {"Mo": [2.45, 2.46, 2.46, 2.47, 2.63]}, "next_atom_beyond_those_A": 3.0, "Voronoi_volume_A3": 14.9, "from_the_nearest_Mo_site_A": 0.48, "Bader_charge_e": -0.77}, "over_the_lowest_form_eV": {"r²SCAN": 0.0}}], "lowest_form_over_the_lowest_state_of_B_here_eV": {"r²SCAN": 0.35, "PBEsol": 0.19, "RPBE": 0.39}}, {"defect": "B as an interstitial", "searched": {"PET-MAD": {"starts": 18, "forms": 2, "paths": 10}, "r²SCAN": {"forms": 1, "paths": 1}}, "forms": [{"form": "A", "B": {"neighbours_A": {"Mo": [1.98, 1.98, 2.2, 2.2, 2.21, 2.21]}, "next_atom_beyond_those_A": 3.53, "Voronoi_volume_A3": 9.6, "Bader_charge_e": -1.09}, "over_the_lowest_form_eV": {"r²SCAN": 0.0}}], "lowest_form_over_the_lowest_state_of_B_here_eV": {"r²SCAN": 0.0, "PBEsol": 0.0, "RPBE": 0.0}, "main_hops": [{"hop": 1, "between_forms": ["A", "A"], "atoms_that_move_A": [["B", 1.58]], "B_at_the_top": {"neighbours_A": {"Mo": [2.04, 2.04, 2.04, 2.04]}, "next_atom_beyond_those_A": 2.77, "Voronoi_volume_A3": 10.5, "Bader_charge_e": -0.88}, "top_over_its_two_ends_eV": {"r²SCAN": [1.28, 1.28]}, "top_over_the_lowest_form_eV": {"r²SCAN": 1.28}}], "lowest_route_in_any_direction": {"hops_in_a_repeat": 2, "repeat_A": 3.15, "highest_hop": 1, "migration_barrier_eV": {"r²SCAN": 1.28, "PBEsol": 1.24, "RPBE": 1.2}}}], "at_the_interface": [{"defect": "B on a site", "searched": {"PET-MAD": {"starts": 44, "forms": 28}, "r²SCAN": {"forms": 7}}, "forms": [{"form": "A", "B": {"height_A": -0.9, "neighbours_A": {"Mo": [2.31, 2.36, 2.53, 2.57], "Ti": [2.51, 2.68, 2.75]}, "next_atom_beyond_those_A": 2.97, "Voronoi_volume_A3": 14.7, "from_the_nearest_Mo_site_A": 0.74, "Bader_charge_e": -1.1}, "over_the_lowest_form_eV": {"r²SCAN": 0.0}}, {"form": "B", "B": {"height_A": -0.97, "neighbours_A": {"Mo": [2.33, 2.39, 2.54, 2.56, 2.93], "Ti": [2.54, 2.71, 2.87]}, "next_atom_beyond_those_A": 3.17, "Voronoi_volume_A3": 14.7, "from_the_nearest_Mo_site_A": 0.61, "Bader_charge_e": -1.08}, "over_the_lowest_form_eV": {"r²SCAN": 0.04}}, {"form": "C", "B": {"height_A": -0.86, "neighbours_A": {"Mo": [2.31, 2.33, 2.5, 2.59], "Ti": [2.51, 2.66, 2.67]}, "next_atom_beyond_those_A": 3.03, "Voronoi_volume_A3": 14.6, "from_the_nearest_Mo_site_A": 0.88, "Bader_charge_e": -1.12}, "over_the_lowest_form_eV": {"r²SCAN": 0.06}}], "lowest_form_over_the_lowest_state_of_B_here_eV": {"r²SCAN": 1.48, "PBEsol": 1.36, "RPBE": 1.38}}, {"defect": "B as an interstitial", "searched": {"PET-MAD": {"starts": 224, "forms": 63, "paths": 769}, "r²SCAN": {"forms": 18, "paths": 16, "further_tops_looked_at": 11}}, "forms": [{"form": "A", "B": {"height_A": -0.13, "neighbours_A": {"Mo": [2.04, 2.22, 2.22], "Ti": [2.11, 2.13]}, "next_atom_beyond_those_A": 2.47, "Voronoi_volume_A3": 10.2, "Bader_charge_e": -1.46}, "over_the_lowest_form_eV": {"r²SCAN": 0.0}}, {"form": "B", "B": {"height_A": -0.08, "neighbours_A": {"Mo": [2.05, 2.12, 2.23], "Ti": [2.1, 2.11, 2.31]}, "next_atom_beyond_those_A": 2.88, "Voronoi_volume_A3": 10.0, "Bader_charge_e": -1.49}, "over_the_lowest_form_eV": {"r²SCAN": 0.0}}, {"form": "C", "B": {"height_A": -0.07, "neighbours_A": {"Mo": [2.08, 2.08, 2.22], "Ti": [2.09, 2.11, 2.27]}, "next_atom_beyond_those_A": 2.9, "Voronoi_volume_A3": 9.8, "Bader_charge_e": -1.5}, "over_the_lowest_form_eV": {"r²SCAN": 0.05}}, {"form": "D", "B": {"height_A": -0.16, "neighbours_A": {"Mo": [2.04, 2.2, 2.28], "Ti": [2.1, 2.16]}, "next_atom_beyond_those_A": 2.56, "Voronoi_volume_A3": 10.3, "Bader_charge_e": -1.43}, "over_the_lowest_form_eV": {"r²SCAN": 0.08}}, {"form": "E", "B": {"height_A": -0.18, "neighbours_A": {"Mo": [2.04, 2.19, 2.35, 2.46], "Ti": [2.09, 2.19]}, "next_atom_beyond_those_A": 2.65, "Voronoi_volume_A3": 10.4, "Bader_charge_e": -1.41}, "over_the_lowest_form_eV": {"r²SCAN": 0.26}}, {"form": "F", "B": {"height_A": -0.07, "neighbours_A": {"Mo": [2.03, 2.13, 2.2], "Ti": [2.05, 2.16, 2.25]}, "next_atom_beyond_those_A": 2.92, "Voronoi_volume_A3": 9.7, "Bader_charge_e": -1.48}, "over_the_lowest_form_eV": {"r²SCAN": 0.36}}, {"form": "G", "B": {"height_A": -0.09, "neighbours_A": {"Mo": [2.05, 2.1, 2.14], "Ti": [2.09, 2.17, 2.29], "N": [2.55]}, "next_atom_beyond_those_A": 3.31, "Voronoi_volume_A3": 9.7, "Bader_charge_e": -1.49}, "over_the_lowest_form_eV": {"r²SCAN": 0.49}}, {"form": "H", "B": {"height_A": -0.09, "neighbours_A": {"Mo": [2.02, 2.11, 2.14], "Ti": [2.07, 2.2, 2.28], "N": [2.55]}, "next_atom_beyond_those_A": 3.38, "Voronoi_volume_A3": 9.7, "Bader_charge_e": -1.47}, "over_the_lowest_form_eV": {"r²SCAN": 0.65}}, {"form": "I", "B": {"height_A": -0.09, "neighbours_A": {"Mo": [1.96, 2.2, 2.23], "Ti": [1.99, 2.28, 2.29]}, "next_atom_beyond_those_A": 2.91, "Voronoi_volume_A3": 10.0, "Bader_charge_e": -1.38}, "over_the_lowest_form_eV": {"r²SCAN": 1.59}}, {"form": "J", "B": {"height_A": -0.11, "neighbours_A": {"Mo": [1.95, 2.2, 2.26], "Ti": [1.98, 2.3, 2.34]}, "next_atom_beyond_those_A": 2.9, "Voronoi_volume_A3": 10.2, "Bader_charge_e": -1.35}, "over_the_lowest_form_eV": {"r²SCAN": 1.98}}], "lowest_form_over_the_lowest_state_of_B_here_eV": {"r²SCAN": 0.0, "PBEsol": 0.0, "RPBE": 0.0}, "main_hops": [{"hop": 1, "between_forms": ["B", "F"], "atoms_that_move_A": [["B", 2.98]], "B_at_the_top": {"height_A": -0.12, "neighbours_A": {"Mo": [1.97, 2.13, 2.48], "Ti": [1.99, 2.23]}, "next_atom_beyond_those_A": 2.75, "Voronoi_volume_A3": 11.1, "Bader_charge_e": -1.25}, "top_over_its_two_ends_eV": {"r²SCAN": [2.07, 1.71]}, "top_over_the_lowest_form_eV": {"r²SCAN": 2.07}}, {"hop": 2, "between_forms": ["H", "I"], "atoms_that_move_A": [["B", 1.44]], "B_at_the_top": {"height_A": -0.12, "neighbours_A": {"Mo": [1.97, 2.07], "Ti": [2.04, 2.16]}, "next_atom_beyond_those_A": 2.7, "Voronoi_volume_A3": 10.7, "Bader_charge_e": -1.29}, "top_over_its_two_ends_eV": {"r²SCAN": [1.43, 0.49]}, "top_over_the_lowest_form_eV": {"r²SCAN": 2.08}}, {"hop": 3, "between_forms": ["E", "J"], "atoms_that_move_A": [["B", 2.22]], "B_at_the_top": {"height_A": -0.13, "neighbours_A": {"Mo": [1.96, 2.13, 2.44], "Ti": [2.0, 2.25]}, "next_atom_beyond_those_A": 2.72, "Voronoi_volume_A3": 10.7, "Bader_charge_e": -1.25}, "top_over_its_two_ends_eV": {"r²SCAN": [1.91, 0.2]}, "top_over_the_lowest_form_eV": {"r²SCAN": 2.17}}, {"hop": 4, "between_forms": ["J", "G"], "atoms_that_move_A": [["B", 1.43]], "B_at_the_top": {"height_A": -0.13, "neighbours_A": {"Mo": [1.96, 2.1], "Ti": [2.02, 2.19]}, "next_atom_beyond_those_A": 2.62, "Voronoi_volume_A3": 10.7, "Bader_charge_e": -1.28}, "top_over_its_two_ends_eV": {"r²SCAN": [0.27, 1.75]}, "top_over_the_lowest_form_eV": {"r²SCAN": 2.25}}], "lowest_route_along_[-111]": {"hops_in_a_repeat": 16, "repeat_A": {"[-111]": 3.64, "[1-12]": 28.3}, "highest_hop": 4, "migration_barrier_eV": {"r²SCAN": 2.25, "PBEsol": 2.22, "RPBE": 2.12}}, "lowest_route_along_[1-12]": {"hops_in_a_repeat": 16, "repeat_A": {"[-111]": 3.64, "[1-12]": 28.3}, "highest_hop": 4, "migration_barrier_eV": {"r²SCAN": 2.25, "PBEsol": 2.22, "RPBE": 2.12}}}], "result": {"in the perfect crystal": {"carried_in_r²SCAN_by": "B as an interstitial", "activation_energy_eV": {"r²SCAN": 1.28, "PBEsol": 1.24, "RPBE": 1.2}}, "along [-111]": {"carried_in_r²SCAN_by": "B as an interstitial", "activation_energy_eV": {"r²SCAN": 2.25, "PBEsol": 2.22, "RPBE": 2.12}}, "along [1-12]": {"carried_in_r²SCAN_by": "B as an interstitial", "activation_energy_eV": {"r²SCAN": 2.25, "PBEsol": 2.22, "RPBE": 2.12}}, "segregation_energy_eV_negative_if_bound": {"r²SCAN": -1.94, "PBEsol": -1.87, "RPBE": -1.73}, "easiest_top_over_the_lowest_state_in_the_perfect_crystal_eV": {"r²SCAN": 0.31, "PBEsol": 0.35, "RPBE": 0.39}, "easiest_direction_less_the_perfect_crystal_eV": {"r²SCAN": 0.96, "PBEsol": 0.98, "RPBE": 0.92}, "agreement": "The methods agree on the sign. In r²SCAN, PBEsol and RPBE the activation energy is higher along the interface. They span 0.06 eV, or 6% of the largest.", "with_the_segregation_energy_counted": {"about": "That difference plus the segregation energy is the change in the activation energy of the flux of B, while it's dilute and in equilibrium with the perfect crystal. A strongly bound one soon fills its sites, and then gains less.", "easiest_direction_less_the_perfect_crystal_eV": {"r²SCAN": -0.98, "PBEsol": -0.89, "RPBE": -0.81}, "agreement": "The methods agree on the sign. In r²SCAN, PBEsol and RPBE that flux has a lower activation energy along the interface. They span 0.17 eV, or 17% of the largest."}, "log10_rates": {"about": "The common logarithm of (kT/h) exp(−E/kT), per second, with that activation energy as E. The prefactor is assumed, and entropies and correlation are left out, so it may be off by a few powers of ten.", "at_100_C": {"easiest direction": {"r²SCAN": -17.5, "PBEsol": -17.1, "RPBE": -15.7, "spread": 1.8}, "perfect crystal": {"r²SCAN": -4.4, "PBEsol": -3.9, "RPBE": -3.3, "spread": 1.1}}, "at_400_C": {"easiest direction": {"r²SCAN": -3.7, "PBEsol": -3.5, "RPBE": -2.7, "spread": 1.0}, "perfect crystal": {"r²SCAN": 3.6, "PBEsol": 3.9, "RPBE": 4.2, "spread": 0.6}}}}, "structures": {"of": "B as an interstitial, at the interface, relaxed in r²SCAN", "cell_A": [[7.2762, 2.5725, 0.0], [-1.819, 12.8626, 0.0], [1.4082, 1.3979, 23.1221]], "interface_at_z_A": 11.56, "symbols": "Mo Mo Mo Mo Mo Mo Mo Mo Mo Mo Mo Mo Mo Mo N N N N N N N N N N N N N Ti Ti Ti Ti Ti Ti Ti Ti Ti Ti Ti Ti Ti Mo Mo Mo Mo Mo Mo Mo Mo Mo Mo Mo Mo Mo Mo Mo Mo Mo Mo Mo Mo Mo Mo Mo Mo Mo Mo Mo Mo Mo Mo Mo Mo Mo Mo Mo Mo Mo Mo Mo Mo Mo Mo Mo Mo Mo Mo Mo Mo Mo Mo Mo Mo Mo Mo Mo Mo Mo Mo Mo Mo Mo Mo Mo Mo Mo Mo Mo Mo Mo Mo Ti Ti Ti Ti Ti Ti Ti Ti Ti Ti Ti Ti Ti N N N N N N N N N N N N N Ti Ti Ti Ti Ti Ti Ti Ti Ti Ti Ti Ti Ti N N N N N N N N N N N N N Ti Ti Ti Ti Ti Ti Ti Ti Ti Ti Ti Ti Ti B", "lowest_form_A": [[-0.44, 14.19, 22.39], [3.23, 3.9, 22.43], [2.43, 6.52, 22.39], [1.53, 9.12, 22.4], [0.56, 11.66, 22.37], [5.93, 3.9, 22.41], [5.13, 6.5, 22.4], [4.26, 9.12, 22.4], [3.32, 11.68, 22.38], [2.31, 14.2, 22.38], [7.82, 6.48, 22.42], [6.98, 9.1, 22.39], [6.07, 11.69, 22.39], [5.07, 14.22, 22.37], [0.02, 13.75, 18.85], [1.5, 11.16, 18.86], [6.19, 3.46, 18.85], [5.85, 13.73, 18.86], [7.36, 11.15, 18.87], [1.68, 6.02, 18.86], [2.94, 13.74, 18.85], [4.42, 11.15, 18.86], [5.99, 8.58, 18.86], [7.6, 6.03, 18.85], [3.03, 8.58, 18.87], [4.64, 6.02, 18.85], [3.26, 3.46, 18.85], [1.85, 2.61, 20.04], [1.47, 12.88, 20.05], [6.18, 5.19, 20.03], [5.85, 15.46, 20.05], [-0.0, 10.3, 20.05], [1.55, 7.74, 20.03], [4.77, 2.6, 20.05], [4.37, 12.88, 20.05], [5.86, 10.31, 20.04], [7.5, 7.76, 20.02], [2.92, 10.3, 20.05], [4.52, 7.74, 20.02], [3.21, 5.19, 20.02], [4.6, 14.12, 1.47], [0.96, 1.26, 1.49], [0.06, 3.83, 1.52], [6.45, 8.98, 1.49], [5.53, 11.56, 1.46], [1.87, 14.12, 1.48], [2.78, 3.83, 1.51], [1.9, 6.41, 1.5], [0.99, 8.99, 1.46], [0.06, 11.55, 1.46], [5.51, 3.83, 1.5], [4.62, 6.41, 1.52], [3.72, 8.98, 1.47], [2.79, 11.56, 1.46], [3.71, 12.85, 3.69], [5.52, 15.42, 3.7], [6.44, 5.13, 3.72], [5.53, 7.7, 3.71], [4.62, 10.28, 3.69], [0.97, 12.85, 3.69], [1.89, 2.56, 3.72], [0.98, 5.13, 3.71], [0.08, 7.7, 3.69], [-0.84, 10.28, 3.68], [4.61, 2.56, 3.71], [3.71, 5.13, 3.72], [2.8, 7.7, 3.7], [1.9, 10.28, 3.68], [2.8, 11.59, 5.91], [4.62, 14.16, 5.92], [5.53, 3.86, 5.95], [4.62, 6.42, 5.94], [3.72, 8.99, 5.92], [0.08, 11.58, 5.91], [0.99, 1.29, 5.95], [0.07, 3.86, 5.95], [6.45, 8.99, 5.93], [5.54, 11.58, 5.9], [1.9, 14.16, 5.94], [2.8, 3.86, 5.96], [1.9, 6.42, 5.93], [0.99, 9.0, 5.9], [1.92, 10.3, 8.11], [3.75, 12.89, 8.12], [4.63, 2.58, 8.18], [3.7, 5.14, 8.18], [2.78, 7.7, 8.13], [-0.78, 10.35, 8.07], [5.55, 15.46, 8.16], [6.44, 5.15, 8.19], [5.52, 7.72, 8.17], [4.63, 10.3, 8.07], [1.01, 12.89, 8.15], [1.9, 2.58, 8.19], [0.96, 5.14, 8.18], [0.08, 7.71, 8.11], [1.0, 9.02, 10.36], [2.82, 11.62, 10.3], [1.98, 14.18, 10.39], [2.78, 3.84, 10.4], [1.8, 6.38, 10.38], [5.67, 11.73, 10.18], [4.72, 14.21, 10.35], [5.54, 3.86, 10.4], [4.55, 6.38, 10.39], [3.63, 8.93, 10.32], [0.16, 11.64, 10.35], [1.04, 1.3, 10.4], [7.28, 6.41, 10.4], [6.35, 9.01, 10.39], [4.35, 12.77, 12.69], [6.01, 10.3, 12.86], [1.42, 12.87, 12.73], [2.98, 10.27, 12.87], [4.66, 7.75, 12.76], [6.19, 5.18, 12.73], [0.04, 10.29, 12.76], [1.7, 7.74, 12.76], [3.27, 5.18, 12.73], [4.71, 2.59, 12.72], [0.34, 5.19, 12.74], [1.81, 2.6, 12.73], [5.78, 15.44, 12.72], [2.94, 12.01, 13.95], [4.54, 9.44, 14.0], [0.0, 12.01, 13.93], [1.54, 9.43, 13.98], [3.18, 6.9, 13.92], [4.7, 4.32, 13.92], [5.89, 12.02, 13.95], [0.24, 6.88, 13.95], [1.78, 4.32, 13.92], [3.26, 1.73, 13.92], [6.12, 6.9, 13.92], [7.61, 4.31, 13.92], [4.36, 14.57, 13.91], [2.91, 13.73, 15.11], [4.46, 11.17, 15.18], [-0.02, 13.74, 15.12], [1.5, 11.17, 15.15], [3.08, 8.59, 15.17], [4.64, 6.03, 15.13], [5.84, 13.74, 15.12], [0.14, 8.59, 15.17], [1.71, 6.03, 15.14], [3.23, 3.45, 15.12], [6.04, 8.59, 15.17], [7.57, 6.03, 15.13], [6.15, 3.46, 15.12], [1.48, 12.88, 16.4], [3.0, 10.31, 16.42], [5.82, 15.46, 16.39], [0.06, 10.31, 16.41], [1.63, 7.73, 16.41], [3.2, 5.16, 16.39], [4.4, 12.88, 16.4], [5.95, 10.3, 16.42], [7.54, 7.73, 16.39], [1.79, 2.59, 16.38], [4.58, 7.73, 16.4], [6.14, 5.16, 16.38], [4.72, 2.59, 16.38], [1.47, 14.6, 17.65], [2.97, 12.02, 17.66], [7.63, 4.31, 17.65], [0.04, 12.02, 17.65], [1.56, 9.44, 17.66], [3.12, 6.87, 17.65], [4.39, 14.6, 17.65], [5.9, 12.01, 17.66], [7.45, 9.44, 17.65], [1.75, 4.31, 17.65], [4.5, 9.43, 17.66], [6.08, 6.87, 17.65], [4.7, 4.31, 17.65], [4.47, 10.66, 11.43]], "top_of_the_easiest_route_A": [[-0.44, 14.19, 22.39], [3.23, 3.9, 22.43], [2.43, 6.52, 22.39], [1.53, 9.12, 22.4], [0.56, 11.66, 22.37], [5.93, 3.9, 22.41], [5.13, 6.5, 22.4], [4.26, 9.12, 22.4], [3.32, 11.68, 22.38], [2.31, 14.2, 22.38], [7.82, 6.48, 22.42], [6.98, 9.1, 22.39], [6.07, 11.69, 22.39], [5.07, 14.22, 22.37], [0.02, 13.75, 18.85], [1.5, 11.16, 18.86], [6.19, 3.46, 18.85], [5.85, 13.73, 18.86], [7.36, 11.15, 18.87], [1.68, 6.02, 18.86], [2.94, 13.74, 18.85], [4.42, 11.15, 18.86], [5.99, 8.58, 18.86], [7.6, 6.03, 18.85], [3.03, 8.58, 18.87], [4.64, 6.02, 18.85], [3.26, 3.46, 18.85], [1.85, 2.61, 20.04], [1.47, 12.88, 20.05], [6.18, 5.19, 20.03], [5.85, 15.46, 20.05], [-0.0, 10.3, 20.05], [1.55, 7.74, 20.03], [4.77, 2.6, 20.05], [4.37, 12.88, 20.05], [5.86, 10.31, 20.04], [7.5, 7.76, 20.02], [2.92, 10.3, 20.05], [4.52, 7.74, 20.02], [3.21, 5.19, 20.02], [4.57, 14.12, 1.46], [0.93, 1.25, 1.48], [0.03, 3.83, 1.52], [6.42, 8.97, 1.48], [5.5, 11.55, 1.46], [1.84, 14.11, 1.47], [2.75, 3.82, 1.51], [1.87, 6.4, 1.5], [0.96, 8.98, 1.46], [0.02, 11.55, 1.46], [5.48, 3.82, 1.5], [4.59, 6.4, 1.51], [3.69, 8.98, 1.47], [2.76, 11.55, 1.46], [3.65, 12.84, 3.68], [5.46, 15.42, 3.7], [6.38, 5.12, 3.71], [5.46, 7.69, 3.7], [4.56, 10.27, 3.68], [0.92, 12.84, 3.69], [1.83, 2.54, 3.71], [0.92, 5.12, 3.7], [0.01, 7.7, 3.68], [-0.9, 10.27, 3.67], [4.56, 2.55, 3.7], [3.65, 5.12, 3.71], [2.74, 7.7, 3.69], [1.83, 10.27, 3.68], [2.72, 11.57, 5.9], [4.54, 14.14, 5.92], [5.45, 3.84, 5.95], [4.54, 6.41, 5.92], [3.63, 8.99, 5.9], [-0.01, 11.57, 5.91], [0.9, 1.27, 5.94], [-0.02, 3.83, 5.93], [6.35, 8.98, 5.9], [5.44, 11.58, 5.89], [1.82, 14.13, 5.93], [2.73, 3.83, 5.93], [1.8, 6.41, 5.9], [0.9, 9.0, 5.89], [1.78, 10.29, 8.09], [3.63, 12.86, 8.12], [4.55, 2.56, 8.16], [3.6, 5.13, 8.17], [2.7, 7.74, 8.06], [-0.93, 10.3, 8.11], [5.45, 15.44, 8.16], [6.33, 5.13, 8.2], [5.39, 7.69, 8.17], [4.5, 10.29, 8.1], [0.91, 12.86, 8.14], [1.8, 2.54, 8.16], [0.84, 5.09, 8.08], [-0.11, 7.74, 8.05], [0.76, 9.08, 10.37], [2.7, 11.59, 10.34], [1.91, 14.14, 10.38], [2.81, 3.76, 10.36], [1.44, 6.62, 10.03], [5.35, 11.56, 10.37], [4.61, 14.18, 10.36], [5.5, 3.86, 10.42], [4.34, 6.36, 10.43], [3.47, 8.94, 10.36], [0.02, 11.61, 10.35], [0.96, 1.32, 10.4], [7.24, 6.46, 10.42], [6.11, 8.95, 10.37], [4.39, 12.86, 12.74], [6.06, 10.31, 12.76], [1.45, 12.86, 12.74], [3.07, 10.28, 12.74], [4.73, 7.73, 12.74], [6.22, 5.17, 12.74], [0.09, 10.28, 12.77], [1.79, 7.67, 12.7], [3.37, 5.14, 12.93], [4.73, 2.58, 12.74], [0.35, 5.18, 12.83], [1.83, 2.61, 12.74], [5.81, 15.45, 12.73], [2.98, 12.01, 13.92], [4.58, 9.46, 13.91], [0.04, 12.01, 13.93], [1.62, 9.44, 13.9], [3.22, 6.89, 13.95], [4.77, 4.27, 14.0], [5.93, 12.02, 13.92], [0.27, 6.9, 13.91], [1.8, 4.3, 14.0], [3.28, 1.72, 13.94], [6.14, 6.88, 13.96], [7.65, 4.3, 13.94], [4.39, 14.58, 13.93], [2.94, 13.72, 15.13], [4.49, 11.17, 15.13], [0.01, 13.72, 15.13], [1.54, 11.16, 15.13], [3.11, 8.6, 15.13], [4.68, 6.04, 15.19], [5.88, 13.72, 15.13], [0.17, 8.59, 15.13], [1.72, 6.04, 15.18], [3.26, 3.42, 15.17], [6.06, 8.62, 15.14], [7.6, 6.02, 15.16], [6.19, 3.43, 15.15], [1.5, 12.87, 16.4], [3.03, 10.31, 16.39], [5.85, 15.44, 16.4], [0.08, 10.3, 16.4], [1.65, 7.74, 16.4], [3.22, 5.16, 16.41], [4.42, 12.88, 16.4], [5.97, 10.31, 16.4], [7.54, 7.74, 16.4], [1.81, 2.58, 16.4], [4.6, 7.74, 16.4], [6.16, 5.16, 16.41], [4.74, 2.58, 16.4], [1.48, 14.59, 17.66], [2.98, 12.01, 17.65], [7.64, 4.31, 17.66], [0.06, 12.01, 17.65], [1.57, 9.44, 17.65], [3.13, 6.88, 17.65], [4.4, 14.59, 17.66], [5.91, 12.01, 17.65], [7.45, 9.44, 17.65], [1.76, 4.31, 17.66], [4.51, 9.44, 17.64], [6.08, 6.88, 17.65], [4.7, 4.31, 17.66], [2.03, 5.39, 11.43]]}, "run_times": ["search for forms and paths on the learned potential PET-MAD, 14 runs (128 to 176 atoms): 3 to 614 s each on 8 vCPUs (AMD EPYC, Intel Xeon).", "search for forms and paths on the learned potential PET-MAD (176 atoms): 10,255 s on 16 vCPUs (AMD EPYC).", "r²SCAN relaxations of forms, paths and saddles in the DFT code, 45 runs (175 to 176 atoms): 364 to 3,774 s each on 16 vCPUs (AMD EPYC, Intel Xeon).", "r²SCAN single point, with a search for lower electronic states, in the DFT code, 20 runs (128 to 176 atoms): 34 to 85 s each on one H100.", "PBEsol stresses of the perfect crystal, for its lattice, in the DFT code (1 atoms): 5 s on 16 vCPUs (AMD EPYC).", "PBEsol single point, with a search for lower electronic states, in the DFT code, 8 runs (128 to 176 atoms): 26 to 33 s each on one H100.", "RPBE stresses of the perfect crystal, for its lattice, in the DFT code (1 atoms): 4 s on 16 vCPUs (AMD EPYC).", "RPBE single point, with a search for lower electronic states, in the DFT code, 8 runs (128 to 176 atoms): 18 to 42 s each on one H100.", "r²SCAN single point, with a search for lower electronic states, in the DFT code (175 atoms): 56 s on one H200.", "PBEsol single point, with a search for lower electronic states, in the DFT code (175 atoms): 27 s on one H200.", "RPBE single point, with a search for lower electronic states, in the DFT code (175 atoms): 27 s on one H200.", "r²SCAN relaxations of forms, paths and saddles in the DFT code, 3 runs (128 to 129 atoms): 815 to 1,169 s each on 8 vCPUs (Intel Xeon).", "r²SCAN single point, with a search for lower electronic states, in the DFT code (128 atoms): 387 s on 16 vCPUs (AMD EPYC).", "PBEsol single point, with a search for lower electronic states, in the DFT code (128 atoms): 217 s on 16 vCPUs (AMD EPYC).", "RPBE single point, with a search for lower electronic states, in the DFT code (128 atoms): 160 s on 16 vCPUs (AMD EPYC)."]}